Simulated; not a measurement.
{"material": "P-3m1 Co₂AlSi₂(11-20) on Fd-3m Ag₂MoO₄(110)", "family": "metals on semiconductors and insulators", "design": {"substrate": "Ag2MoO4", "film": "Co2AlSi2", "fit": 1}, "method": "One abrupt interface between two stoichiometric slabs in vacuum, at 0 K, with the film strained to the substrate. Indices are on the axes of each space group's standard setting. Each crystal was relaxed beforehand in r²SCAN+rVV10 in VASP. The learned potential PET-MAD ranked its faces and endings, and with D3 chose the arrangement, and but for magnetic metals and some other magnets set the film's thinning and inner displacements and each slab's far face, which DFT holds as they are. r²SCAN+rVV10 in our DFT code (PAW, 480 eV, dipole correction) relaxed up to 6 Å on each side of the interface, and the same atoms of each slab alone, for up to three pairs of endings. The values are those of the pair with the highest work of separation less the cost of its two cuts, which is the potential's less what the bare slabs gain in DFT. Band edges are those of the unstrained bulk crystals in HSE06, plus any spin–orbit shift from r²SCAN in VASP, lined up by the atoms' potentials in each slab's middle, and followed to the interface along any field there.", "check_against_measurements": {"summary": "The barriers were compared with published measurements on 249 pairs, whatever face was measured and with a pair's two barriers related by its measured gap, and were 0.45 eV off for electrons and 0.53 for holes (root mean square), with the largest misses on wide gaps. Their differences between two substrates under one metal beat predicting none, though for electrons only narrowly without the gaps of over 5 eV, but those between two metals on one substrate didn't: they were 0.44 eV off against 0.38, though 70% of those measured at 0.2 eV or more had the right sign. The works were compared with those of 62 pairs, mostly from liquid drops on ceramics or glass and then raised by 28% (the median by which the solid metals' calculated surface energies exceed their liquids' measured surface tensions), and were 0.76 J/m² too high on average, most of all on nitrides, SiC and diamond, and their differences were worse than predicting none (1.04 against 0.54 J/m²). The dipole is unchecked. Where two metals' barriers were calculated to differ by 0.65 eV or more, the measured difference was typically a third of that, so a ranking of metals is the calculation's, and may not hold in real contacts. The 25 electron barriers that were calculated at 0.6 eV or less, with 1.5 eV or more for holes, were 0.5 eV too low on average. About a fifth of the library was added after this comparison: most of its magnets, ordered alloys and semimetals, every crystal of over 24 atoms, and those with Pr, Nd or a noble gas. Eleven electron barriers with those metals, seven of them Cr's, were then 0.77 eV off, or 0.43 without Cr on BN, which was 2.2 eV too low. Three more were stopped unfinished.", "properties": {"electron barrier": {"bar": "missed, with an error in a change of substrate of 0.63 eV, against a bar of 0.40 and 1.31 for predicting no change", "least_change_taken_as_resolved": "0.65 eV"}, "hole barrier": {"bar": "missed, with an error in a change of substrate of 0.80 eV, against a bar of 0.40 and 1.71 for predicting no change", "least_change_taken_as_resolved": "0.8 eV"}}, "failed": {"a barrier's change between two metals on one substrate": "an error of 0.44 eV, against a bar of 0.40 and 0.38 for predicting no change", "work of separation": "an error in a change of 1.04 J/m², against a bar of 0.45 and 0.54 for predicting no change"}}, "known_limit": "Against measurements of liquid metals on crystals with a gap, this method's works of separation did worse than predicting no change. They are those of ideal, clean faces, and can be many times the measured ones, above all on diamond, SiC and nitrides. Our DFT code often warns that a k-mesh, which is shifted off Γ, lacks the crystal's symmetry. For 107 bulk crystals with that warning, the HSE06 gaps were within 0.1 eV of VASP's. Its effect on the slabs is untested.", "warnings": ["Nothing tests how far the two crystals would react in time, or whether this interface could be grown. Other faces, endings or oxygen contents can give very different values."], "caution": "Some of these results are doubtful; see the notes after them.", "substrate": {"formula": "Ag2MoO4", "space_group": "Fd-3m", "lattice_lengths_A": [9.24, 9.24, 9.24], "face": "(110)", "cells_in_the_ending": 1, "outer_planes_before_relaxing": "AgO₂, Ag₂Mo₂O₄ at 1.6 Å (the cut goes through a plane of Ag₂O₄, and leaves it partly filled, with AgO₂)", "on_the_relaxed_bare_face": "each element's outermost atom lies at a depth of 0.0 Å for O, 0.3 Å for Ag and 1.2 Å for Mo", "hse06_gap_eV": 3.5, "r2scan_rvv10_gap_without_spin_orbit_coupling_eV": 2.34, "spin_orbit_coupling_included": true, "bare_ionisation_energy_eV": 6.99, "bare_electron_affinity_eV": 3.49}, "film": {"formula": "Co2AlSi2", "space_group": "P-3m1", "lattice_lengths_A": [3.884, 3.884, 4.58], "face": "(11-20)", "cells_in_the_ending": 1, "outer_planes_before_relaxing": "Co₂AlSi₂, Co₂AlSi₂ at 1.9 Å", "on_the_relaxed_bare_face": "each element's outermost atom lies at a depth of 0.0 Å for Al, 0.2 Å for Co and 0.2 Å for Si", "note": "The lattice lengths are the unstrained crystal's, and the bare levels the strained film's.", "bare_work_function_eV": 5.02}, "fit": "2 cells of Co₂AlSi₂(11-20) on 1 of Ag₂MoO₄(110), with [1-100] along [1-10], in 60.4 Å² and 144 atoms; the film is strained by +0.9% and −2.9% in the plane and +0.7% along its normal", "values": {"electron_barrier_eV": 1.48, "hole_barrier_eV": 2.02, "work_of_separation_J_per_m2": 1.99, "shortest_distance_across_A": 1.74, "interface_dipole_eV": 0.05}, "standard_errors": {}, "definitions": {"electron_barrier_eV": "The substrate's conduction edge less the Fermi level.", "hole_barrier_eV": "The Fermi level less the substrate's valence edge.", "work_of_separation_J_per_m2": "The energy to part the interface into two relaxed slabs, with the film still strained.", "shortest_distance_across_A": "The shortest distance between an atom of the substrate and one of the film.", "interface_dipole_eV": "How far joining raises the film's levels against the substrate's, from where a common vacuum level puts them."}, "search": ["the learned potential PET-MAD, with D3's dispersion, relaxed 32 placings, and has a work of separation of 1.97 J/m² for this one", "Ag₂MoO₄ ends, before relaxing and in one cell of its face, in AgO₂, Ag₂Mo₂O₄ at 1.6 Å (the cut goes through a plane of Ag₂O₄, and leaves it partly filled, with AgO₂)", "Co₂AlSi₂ ends, before relaxing and in one cell of its face, in Co₂AlSi₂, Co₂AlSi₂ at 1.9 Å"], "other_endings": [], "bonding": "shortest distance across 1.74 Å (Si–O, the film's atom first); contacts within 1.17 times their covalent radii and 0.7 Å of both atoms' shortest: Si–O 1.7 per nm² at 1.74 Å, Al–O 3.3 per nm² at 1.85–1.86 Å, Co–O 3.3 per nm² at 2.05–2.10 Å, Co–Ag 5.0 per nm² at 2.59–2.82 Å, Co–Mo 1.7 per nm² at 2.63 Å, Al–Ag 5.0 per nm² at 2.64–2.85 Å, Si–Ag 5.0 per nm² at 2.64–2.75 Å", "structure": {"cell_A": [[6.534, 0.0, 0.0], [0.0, 9.24, 0.0], [0.0, 0.0, 44.8]], "symbols": "Ag O O Ag Ag Mo Mo O O O O O O Ag Ag O O Ag Ag Mo Mo O O O O O O Ag Ag O O Ag Ag Mo Mo O O O O O O Ag Ag O O Ag Ag Mo Mo O O O O O O Ag Ag O O Ag Ag Mo Mo O O O O O O Ag Ag O O Ag Ag Mo Mo O O O O O O Ag Co Co Al Si Si Co Co Al Si Si Co Co Al Si Si Co Co Al Si Si Co Co Al Si Si Co Co Al Si Si Co Co Al Si Si Co Co Al Si Si Co Co Al Si Si Co Co Al Si Si Co Co Al Si Si Co Co Al Si Si", "substrate_atoms": 84, "positions_from_the_learned_potential_A": [[0.5, 8.7, 7.54], [3.54, 0.6, 7.21], [6.44, 1.49, 7.25], [4.96, 5.6, 8.73], [1.75, 5.44, 8.65], [3.47, 8.62, 8.39], [6.42, 2.38, 8.75], [1.39, 3.34, 8.89], [2.17, 7.41, 7.93], [5.0, 3.45, 8.78], [5.07, 7.75, 8.44], [6.35, 1.23, 10.13], [3.14, 0.18, 9.94], [3.24, 3.16, 10.34], [0.04, 8.08, 10.4], [0.1, 5.69, 10.57], [3.3, 6.02, 10.53], [1.7, 1.15, 11.82], [4.73, 1.18, 11.89], [0.03, 4.61, 11.97], [3.27, 6.99, 12.0], [4.72, 8.01, 12.05], [5.08, 3.62, 11.9], [1.79, 7.99, 12.04], [1.45, 3.54, 11.98], [3.27, 5.9, 13.41], [0.0, 5.65, 13.41], [0.0, 8.08, 13.59], [3.27, 3.46, 13.59], [3.27, 1.03, 13.77], [0.0, 1.28, 13.77], [4.9, 5.77, 15.22], [1.63, 5.77, 15.22], [3.27, 0.0, 15.22], [0.0, 2.31, 15.22], [1.45, 3.34, 15.22], [1.81, 8.21, 15.22], [5.08, 3.34, 15.22], [4.72, 8.21, 15.22], [0.0, 1.28, 16.68], [3.27, 1.03, 16.68], [3.27, 3.46, 16.86], [0.0, 8.08, 16.86], [0.0, 5.65, 17.04], [3.27, 5.9, 17.04], [1.63, 1.16, 18.49], [4.9, 1.16, 18.49], [0.0, 4.62, 18.49], [3.27, 6.93, 18.49], [4.72, 7.96, 18.49], [5.08, 3.59, 18.49], [1.81, 7.96, 18.49], [1.45, 3.59, 18.49], [3.27, 5.9, 19.94], [0.0, 5.65, 19.94], [0.0, 8.08, 20.12], [3.27, 3.46, 20.12], [3.27, 1.03, 20.3], [0.0, 1.28, 20.3], [5.01, 5.59, 21.65], [1.66, 5.54, 21.68], [3.24, 9.2, 21.72], [6.49, 2.13, 21.86], [1.39, 3.18, 21.99], [1.89, 8.08, 21.56], [5.01, 3.12, 21.9], [4.68, 8.18, 21.66], [6.49, 0.88, 23.13], [3.13, 0.86, 23.28], [3.22, 3.08, 23.67], [0.06, 7.78, 23.02], [0.14, 5.56, 23.68], [3.5, 5.41, 23.44], [2.14, 0.6, 25.36], [5.74, 0.57, 25.29], [0.13, 4.61, 25.15], [3.42, 6.64, 24.73], [4.73, 7.75, 24.53], [6.08, 3.04, 24.72], [1.98, 7.59, 24.46], [1.91, 4.43, 25.57], [3.05, 6.53, 26.68], [5.0, 5.32, 25.97], [3.95, 2.52, 26.44], [4.92, 8.85, 37.37], [2.78, 5.66, 37.37], [0.58, 4.94, 37.59], [4.91, 6.58, 37.36], [2.79, 7.94, 37.36], [1.65, 8.81, 35.45], [6.05, 5.7, 35.45], [3.85, 4.95, 35.45], [1.68, 6.54, 35.51], [6.01, 7.97, 35.51], [4.93, 8.81, 33.51], [2.77, 5.7, 33.51], [0.58, 4.95, 33.51], [4.96, 6.56, 33.53], [2.73, 7.95, 33.53], [1.66, 8.8, 31.58], [6.05, 5.7, 31.54], [3.86, 4.94, 31.57], [1.69, 6.55, 31.55], [6.0, 7.95, 31.57], [4.89, 8.78, 29.61], [2.81, 5.68, 29.59], [0.63, 4.96, 29.56], [4.98, 6.55, 29.6], [2.71, 7.97, 29.63], [1.57, 8.9, 27.81], [6.21, 5.65, 27.51], [3.92, 5.08, 27.45], [1.71, 6.65, 27.76], [6.09, 7.95, 27.76], [4.92, 4.23, 37.37], [2.78, 1.04, 37.37], [0.58, 0.32, 37.59], [4.91, 1.96, 37.36], [2.79, 3.32, 37.36], [1.65, 4.19, 35.45], [6.05, 1.08, 35.45], [3.85, 0.33, 35.45], [1.68, 1.92, 35.51], [6.01, 3.35, 35.51], [4.93, 4.19, 33.51], [2.77, 1.08, 33.51], [0.58, 0.33, 33.51], [4.96, 1.94, 33.53], [2.73, 3.33, 33.53], [1.67, 4.2, 31.55], [6.02, 1.09, 31.59], [3.84, 0.32, 31.58], [1.7, 1.94, 31.56], [6.02, 3.35, 31.55], [4.94, 4.24, 29.57], [2.78, 1.09, 29.64], [0.55, 0.36, 29.69], [4.92, 1.93, 29.66], [2.74, 3.34, 29.57], [1.74, 4.08, 27.54], [5.95, 1.06, 27.77], [3.81, 0.15, 27.51], [1.62, 1.88, 27.72], [6.1, 3.27, 27.89]], "relaxed_positions_A": [[0.5, 8.7, 7.54], [3.54, 0.6, 7.21], [6.44, 1.49, 7.25], [4.96, 5.6, 8.73], [1.75, 5.44, 8.65], [3.47, 8.62, 8.39], [6.42, 2.38, 8.75], [1.39, 3.34, 8.89], [2.17, 7.41, 7.93], [5.0, 3.45, 8.78], [5.07, 7.75, 8.44], [6.35, 1.23, 10.13], [3.14, 0.18, 9.94], [3.24, 3.16, 10.34], [0.04, 8.08, 10.4], [0.1, 5.69, 10.57], [3.3, 6.02, 10.53], [1.7, 1.15, 11.82], [4.73, 1.18, 11.89], [0.03, 4.61, 11.97], [3.27, 6.99, 12.0], [4.72, 8.01, 12.05], [5.08, 3.62, 11.9], [1.79, 7.99, 12.04], [1.45, 3.54, 11.98], [3.27, 5.9, 13.41], [0.0, 5.65, 13.41], [0.0, 8.08, 13.59], [3.27, 3.46, 13.59], [3.27, 1.03, 13.77], [0.0, 1.28, 13.77], [4.9, 5.77, 15.22], [1.63, 5.77, 15.22], [3.27, 0.0, 15.22], [0.0, 2.31, 15.22], [1.45, 3.34, 15.22], [1.81, 8.21, 15.22], [5.08, 3.34, 15.22], [4.72, 8.21, 15.22], [0.0, 1.28, 16.68], [3.27, 1.03, 16.68], [3.27, 3.46, 16.86], [0.0, 8.08, 16.86], [0.0, 5.65, 17.04], [3.27, 5.9, 17.04], [1.63, 1.16, 18.49], [4.9, 1.16, 18.49], [0.0, 4.62, 18.49], [3.27, 6.93, 18.49], [4.72, 7.96, 18.49], [5.08, 3.59, 18.49], [1.81, 7.96, 18.49], [1.45, 3.59, 18.49], [3.27, 5.9, 19.94], [0.0, 5.65, 19.94], [0.0, 8.08, 20.12], [3.27, 3.46, 20.12], [3.27, 1.03, 20.3], [0.0, 1.28, 20.3], [5.01, 5.62, 21.69], [1.68, 5.58, 21.72], [3.25, 9.18, 21.71], [6.51, 2.16, 21.85], [1.42, 3.2, 21.93], [1.88, 8.08, 21.56], [5.03, 3.16, 21.86], [4.7, 8.17, 21.65], [6.49, 0.95, 23.15], [3.16, 0.85, 23.26], [3.26, 3.06, 23.66], [0.07, 7.87, 23.14], [0.12, 5.6, 23.62], [3.46, 5.33, 23.38], [1.98, 0.61, 25.35], [5.36, 0.59, 25.21], [0.18, 4.7, 25.14], [3.38, 6.51, 24.74], [4.7, 7.61, 24.53], [6.3, 3.07, 24.79], [2.0, 7.54, 24.45], [2.0, 4.66, 25.53], [3.1, 6.66, 26.71], [4.93, 5.22, 25.91], [3.87, 2.57, 26.47], [4.92, 8.9, 37.35], [2.78, 5.7, 37.35], [0.58, 4.99, 37.57], [4.91, 6.63, 37.34], [2.79, 7.98, 37.34], [1.65, 8.85, 35.44], [6.05, 5.75, 35.44], [3.85, 4.99, 35.43], [1.68, 6.59, 35.5], [6.01, 8.01, 35.5], [4.93, 8.85, 33.5], [2.77, 5.74, 33.5], [0.58, 4.99, 33.5], [4.96, 6.6, 33.52], [2.73, 8.0, 33.52], [1.66, 8.85, 31.56], [6.05, 5.74, 31.53], [3.86, 4.97, 31.55], [1.7, 6.6, 31.55], [6.0, 7.99, 31.56], [4.89, 8.82, 29.59], [2.8, 5.72, 29.59], [0.63, 5.01, 29.54], [4.97, 6.59, 29.59], [2.7, 8.01, 29.61], [1.54, 8.94, 27.8], [6.21, 5.71, 27.51], [3.9, 5.16, 27.45], [1.72, 6.7, 27.76], [6.09, 7.97, 27.77], [4.92, 4.28, 37.35], [2.78, 1.08, 37.35], [0.58, 0.37, 37.57], [4.91, 2.01, 37.34], [2.79, 3.36, 37.34], [1.65, 4.23, 35.44], [6.05, 1.13, 35.44], [3.85, 0.37, 35.43], [1.68, 1.97, 35.5], [6.01, 3.39, 35.5], [4.93, 4.23, 33.5], [2.77, 1.12, 33.5], [0.58, 0.37, 33.5], [4.96, 1.98, 33.52], [2.73, 3.38, 33.52], [1.67, 4.24, 31.53], [6.02, 1.13, 31.57], [3.84, 0.36, 31.56], [1.7, 1.99, 31.55], [6.02, 3.38, 31.55], [4.94, 4.27, 29.53], [2.79, 1.14, 29.6], [0.55, 0.43, 29.67], [4.92, 1.97, 29.64], [2.74, 3.39, 29.56], [1.72, 4.14, 27.49], [5.96, 1.11, 27.68], [3.8, 0.14, 27.49], [1.63, 1.93, 27.7], [6.12, 3.31, 27.88]], "largest_force_eV_per_A": 0.043}, "notes_on_the_results": {"warnings": ["Ag₂MoO₄'s bare levels, and so the dipole, are those of its partly filled plane, and may be far from a real surface's. So may the line-up, where the crystals hardly bond.", "The joined cell has rearranged, moving an atom of O in Ag₂MoO₄ by 1.8 Å, and another search could end elsewhere.", "Alone, the slab of Ag₂MoO₄ has rearranged, moving an atom of O by 1.3 Å. Its bare levels are that slab's, and the work is measured against it."]}, "run_times": ["structure search with the learned potential PET-MAD and D3 (144 atoms): 804 s on 16 vCPUs (AMD EPYC).", "r²SCAN+rVV10 potentials and edges of a bulk crystal in our DFT code (14 atoms): 8 s on 16 vCPUs (Intel Xeon).", "HSE06 band edges of a bulk crystal in our DFT code (14 atoms): 13 s on 16 vCPUs (AMD EPYC).", "r²SCAN+rVV10 relaxation of a slab in our DFT code, 3 runs (60 to 144 atoms): 99 to 604 s each on 16 vCPUs (Intel Xeon).", "r²SCAN+rVV10 single point of a slab in our DFT code, 3 runs (60 to 144 atoms): 57 to 655 s each on 16 vCPUs (Intel Xeon)."]}